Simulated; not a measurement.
{"formula": "Mg4P6ON12", "space_group": "I-43m", "property": "effective masses", "method": {"name": "r²SCAN without spin–orbit coupling or phonons, as the bare bands' conductivity masses, averaged over each edge's carriers at 300 K", "program": "The DFT code and BoltzTraP2 26.3.1", "known_error": "We have no test on bands as narrow as its holes', whose masses depend strongly on the functional, and whose real carriers often hop as small polarons, while in our tests the electrons' masses of 12 semiconductors were 8% off HSE06's."}, "notes": ["The distance to the next band is the least at one k-point, among the states within 0.1 eV of the edge.", "The remaining notes are on the crystal's structure and ground state.", "The gap in r²SCAN is typically 20 to 30% too narrow, by our tests."], "values": {"electron_mass_mₑ": 0.65, "electron_density_of_states_mass_mₑ": 0.62, "effective_density_of_conduction_states_at_300_K_per_cm3": 1.2e+19, "conduction_bottom_at": "Γ", "distance_to_the_next_conduction_band_eV": 1.2, "hole_mass_mₑ": 3.8, "hole_density_of_states_mass_mₑ": 12, "effective_density_of_valence_states_at_300_K_per_cm3": 1.1e+21, "valence_top_at": "N", "distance_to_the_next_valence_band_eV": 0.0}, "structure": {"cell": {"a": 8.091}, "sites": [["Mg", "8c", 0.1487, 0.1487, 0.1487], ["P", "12d", 0.25, 0.5, 0], ["O", "2a", 0, 0, 0], ["N", "24g", 0.139, 0.139, 0.4056]], "relaxed_in": "r²SCAN", "starting_structure": "a guess, made by putting other elements into another crystal's structure, and relaxing or resizing it with learned potentials"}, "ground_state": {"method": "r²SCAN", "program": "dft", "energy_above_hull_meV_per_atom": 0, "magnetic_order": "none"}, "run_times": {"this_property": ["r²SCAN single point with band energies (23 atoms, 32 k-points, bands at 16 k-points): 24 s on 4 vCPUs (Intel Xeon).", "r²SCAN single point with band energies, 4 runs (23 atoms, 32 k-points): from 16 s (bands at 92 k-points) to 39 s (bands at 320 k-points) on 16 vCPUs (AMD EPYC), summing to 1.9 min.", "BoltzTraP2, band interpolation and Boltzmann transport (23 atoms, 7 bands, 313 irreducible k-points): 6 s on 4 vCPUs (AMD EPYC).", "Together these used 32 vCPU-minutes."]}}